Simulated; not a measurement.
{"what": "One Ar atom of 50 eV hits Si(100)-(2×1), with one Cl on each dimer atom, at 75° from the normal, as an ion from a plasma would", "aimed_at": "point 1 of an evenly scattered sequence, travelling at 198° from the x axis", "series": "Other records change one of the energy, the projectile, the angle, the aim and the surface.", "method": "Born–Oppenheimer dynamics on r²SCAN forces from plane-wave PAW DFT in VASP, at a cutoff of 400 eV, with the PAW files Si_GW, H_GW, Cl_h and Ar_GW, the Γ point, Gaussian smearing of 0.08 eV and no dipole correction. Our script moved the atoms by velocity Verlet, with a varying time step. The slab was relaxed in r²SCAN, to forces of 0.03 eV/Å, and starts at rest, with no thermal or zero-point motion. The Ar arrives as a neutral atom with 50 eV far from the surface, and stands for an ion that has been neutralised on its way in. The atoms at the slab's back are on weak springs, with friction and a mass of at least 16 daltons, so that they take up the shock as a deep solid would. Atoms over 6.1 Å to the side of the first contact have a weaker friction, which takes up what would have spread sideways, unless the projectile has touched them or they're off their sites. Spin-polarised states are tried as atoms come loose. They're also tried every 70 steps while a bond is broken. If a trial's state is lower, and the atom or group that gains the moment is loose, that gets the difference back as motion, having been pulled back by too high a state. Otherwise the difference is lost. Whatever comes clear of the slab is taken out of the cell, and its energy is corrected for the rest of its way by calculating it and the slab apart. The run ends 60 fs after the last atom had 1 eV or was on its way out, or at a limit of time or steps. It goes on for up to 510 fs after the hardest collision while a halogen, or a projectile heavier than He, is driven in and most of the energy is potential, since it may then rebound. If a bond has changed, an atom other than H is over 2 Å from its place, or the slab has gained or lost an atom, it's then relaxed with its back held, which is a sudden quench.", "surface": "The slab was cut from the bulk crystal, with 7 atomic layers and an H-capped back. The lowest 2 layers and their H are held. For this impact it was repeated sideways, to 2 times the area and thickened by 2.7 Å of its crystal. The cell is Si₁₄₄Cl₁₆H₃₂, over 236 Å², and 13.6 Å thick. Here only 64 atoms count as its back, and the rest are free.", "known_errors": "This is one trajectory, and no yield or mean. The first collision changes smoothly with the aim and the energy, but what leaves and what damage stays can change wholly with a shift of a few tenths of an Å, as a real surface's vibrations would bring. The surface is undamaged, where one under a plasma is soon disordered. The electrons stay in their ground state, so an ion's neutralisation energy and any heating of the electrons are left out. The usual cells' sizes and frictions were tested with the learned potential NEP89 and a ZBL repulsion, on 780 impacts of Ar at 25 to 75 eV on 13 surfaces, against cells of about 800 to 1,500 atoms, which for the amorphous ones were wider but no deeper. The projectile's fate was the same in 97%, and the energy that it kept differed by a mean 0.4% of the impact's. Where either cell lost an atom off its top, both lost as many in about 70%. The counts of broken bonds differed by 28% of their mean. This sort of impact hasn't been checked against measurements.", "depths": "Depths count down from the host's top, which is the highest atom of its own elements in the slab at rest, outside any loose molecule, and are negative above that. Bonds are judged by distance.", "first_atoms_near_the_line_of_flight_in_r²SCAN": [{"atom": "Cl", "depth_Å": -1.94, "off_the_line_by_Å": 1.52, "bonded_to": "1 Si", "its_shortest_bond_Å": 2.06, "Bader_charge_e": -0.74}, {"atom": "Cl", "depth_Å": -1.94, "off_the_line_by_Å": 0.9, "bonded_to": "1 Si", "its_shortest_bond_Å": 2.06, "Bader_charge_e": -0.74}, {"atom": "Cl", "depth_Å": -1.93, "off_the_line_by_Å": 1.29, "bonded_to": "1 Si", "its_shortest_bond_Å": 2.06, "Bader_charge_e": -0.73}, {"atom": "Si", "depth_Å": 0.0, "off_the_line_by_Å": 0.98, "bonded_to": "3 Si and 1 Cl", "its_shortest_bond_Å": 2.06, "Bader_charge_e": 0.68}], "outcome_in_r²SCAN": "The Ar is reflected, and keeps 41.29 eV (82.6% of its energy). Nothing else leaves within 430 fs. No bond is left broken or new.", "the_trajectory_in_r²SCAN": {"fs": 430, "steps": 241, "the_projectile's_greatest_depth_Å": -3.4, "its_closest_approaches_Å": {"Cl": 1.85}, "what_came_clear": [{"what": "Ar", "through": "the top", "clear_after_fs": 119, "kinetic_energy_far_away_eV": 41.29, "degrees_from_the_normal": 68, "turned_by_degrees": 37, "cost_of_the_rest_of_its_way_when_taken_out_eV": 0.01}], "greatest_kinetic_energy_of_one_of_the_slab's_atoms_eV": {"Si": {"in_the_trajectory": 2.74, "from_a_head-on_collision_of_two_free_atoms": 48.48}, "Cl": {"in_the_trajectory": 3.17, "from_a_head-on_collision_of_two_free_atoms": 49.82}}, "where_the_energy_is_at_the_end_eV": {"the_motion_of_all_that_left": 41.29, "the_motion_of_all_that_stayed": 3.42, "potential_energy": 2.92, "taken_up_by_friction": 2.53, "lost_by_the_total's_error": -0.16}, "some_steps": {"columns": ["fs", "the projectile's depth, Å", "its kinetic energy, eV", "its nearest atom, Å", "the slab's kinetic energy, eV", "the potential energy, eV"], "rows": [[0.8, -5.55, 50.01, "Cl 3.74", 0.0, -0.01], [5.0, -5.38, 50.02, "Cl 3.61", 0.0, -0.01], [9.2, -5.21, 50.03, "Cl 3.59", 0.0, -0.02], [13.4, -5.05, 50.05, "Cl 3.63", 0.0, -0.02], [17.6, -4.88, 50.04, "Cl 3.23", 0.0, 0.01], [21.7, -4.71, 49.95, "Cl 2.92", 0.0, 0.11], [25.9, -4.54, 49.83, "Cl 2.74", 0.01, 0.25], [30.1, -4.38, 49.81, "Cl 2.71", 0.02, 0.28], [51.1, -3.62, 48.46, "Cl 2.27", 0.05, 1.7], [58.0, -3.44, 43.18, "Cl 1.85", 1.06, 6.02], [68.8, -3.42, 44.86, "Cl 2.61", 2.84, 2.53], [96.5, -4.37, 41.3, "Cl 3.33", 5.21, 3.8], [119.5, -5.58, 41.31, "Cl 4.11", 3.07, 5.88], [159.9, null, null, null, 3.14, 5.69], [411.9, null, null, null, 3.85, 2.72]]}}, "the_hardest_collision": {"about": "The step with the greatest force on the projectile, before anything had left. Its potential energy counts from the slab at rest and the projectile far away, and is a single point in each method on r²SCAN's structures. ", "fs": 58.0, "depth_Å": -3.44, "nearest_atom": "Cl", "distance_Å": 1.85, "r²SCAN_force_eV_per_Å": 17.5, "the_projectile's_kinetic_energy_eV": 43.18, "potential_energy_eV": {"r²SCAN": 6.02, "r²SCAN+rVV10": 5.92, "PBEsol": 5.51, "RPBE": 6.19, "HSE06": 5.98}, "the_methods'_spread": "0.68 eV, which is 1% of the impact's energy"}, "starting_structure": {"about": "36 atoms at and beneath the first contact, relaxed in r²SCAN. All places are in Cartesian Å, with x and y from the aim, and z from the host's top. The line of flight crosses x = y = 0 at z = 3.93.", "cell": [[10.872, 10.872, 0.0], [-10.872, 10.872, 0.0], [0.0, 0.0, 27.6]], "r²SCAN_gap_on_these_k-points_eV": 1.22, "atoms": ["Cl -2.87 0.03 1.94", "Cl -0.15 2.74 1.94", "Cl -5.59 -2.69 1.94", "Cl -0.13 -2.71 1.93", "Cl 2.59 0.01 1.93", "Cl -2.85 -5.43 1.93", "Cl -5.57 2.72 1.93", "Si -3.36 0.52 0.00", "Si -0.64 3.23 0.00", "Si -6.08 -2.20 0.00", "Si 2.08 -4.92 0.00", "Si 0.37 -3.21 0.00", "Si 3.08 -0.49 0.00", "Si -5.07 2.23 0.00", "Si -2.35 4.94 0.00", "Si -2.35 -5.93 0.00", "Si -1.56 1.44 -1.21", "Si -4.28 -1.28 -1.21", "Si 1.16 4.16 -1.21", "Si 1.29 -1.41 -1.21", "Si -1.43 -4.13 -1.21", "Si 4.01 1.30 -1.21", "Si -4.15 4.02 -1.21", "Si -0.14 0.01 -2.45", "Si -2.86 -2.70 -2.45", "Si 2.58 2.73 -2.45", "Si -2.85 2.73 -2.69", "Si 2.58 -2.71 -2.69", "Si -5.57 0.01 -2.69", "Si -0.13 -5.43 -2.69", "Si -1.49 -1.35 -3.84", "Si 1.22 1.37 -3.84", "Si -4.21 1.37 -4.02", "Si 1.23 -4.07 -4.02", "Si -2.82 -0.02 -5.29", "Si -0.16 -2.68 -5.29"]}, "run_times": ["r²SCAN relaxation in VASP (192 atoms): 1,309 s on 32 vCPUs (AMD EPYC).", "single points of a free atom or molecule in VASP, in several spin states (r²SCAN) (1 atoms): 32 s on 16 vCPUs (AMD EPYC).", "a leg of a r²SCAN trajectory in VASP, 4 runs (193 atoms): 1,407 to 7,387 s each on 32 vCPUs (AMD EPYC, Intel Xeon).", "single points in VASP (r²SCAN, r²SCAN+rVV10, PBEsol, RPBE), 2 runs (192 to 193 atoms): 484 to 635 s each on 32 vCPUs (AMD EPYC).", "single points of a free atom or molecule in VASP, in several spin states (r²SCAN, r²SCAN+rVV10, PBEsol, RPBE) (1 atoms): 54 s on 16 vCPUs (AMD EPYC).", "r²SCAN single point in VASP, with Bader's charges by critic2 (192 atoms): 836 s on 32 vCPUs (Intel Xeon).", "single points in VASP (r²SCAN, HSE06), 2 runs (192 to 193 atoms): 1,862 to 2,202 s each on 32 vCPUs (AMD EPYC).", "single points of a free atom or molecule in VASP, in several spin states (r²SCAN, HSE06) (1 atoms): 52 s on 16 vCPUs (AMD EPYC)."]}